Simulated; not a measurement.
{"formula": "Ra2SrSe3", "space_group": "P-3m1", "property": "band gap", "method": {"name": "HSE06, without phonons or spin–orbit coupling, but for the values that name the coupling", "program": "dft", "known_error": "In our tests on 150 semiconductors to which it gave 1 to 4 eV, HSE06 missed the measured gap by 0.3 eV on average, and was up to about 1 eV too narrow in ionic ones."}, "notes": ["The change that spin–orbit coupling makes to the gap is from HSE06 made self-consistent with it.", "In our tests on 16 gaps under 4 eV, HSE06 with the coupling was 0.2 eV narrower than measured on average, and it can be 1 eV narrower in an ionic crystal.", "The remaining notes are on the crystal's structure and ground state.", "Nearly all the compounds of Ra from which the hull is built are copies of like elements' compounds, so a missing competing phase is likelier than usual."], "structure": {"cell": {"a": 4.67, "c": 11.512}, "sites": [["Ra", "2d", "1/3", "2/3", 0.3243], ["Sr", "1a", 0, 0, 0], ["Se", "1b", 0, 0, 0.5], ["Se", "2d", "1/3", "2/3", 0.8514]], "relaxed_in": "r²SCAN+rVV10", "starting_structure": "a guess, made by putting other elements into another crystal's structure, with its cell estimated from like compounds, by learned potentials and a fit to DFT's volumes"}, "values": {"band_gap_eV": 2.96, "gap_type": "indirect", "valence_top_at": "Γ", "conduction_bottom_at": "M", "least_direct_gap_eV": 3.22, "least_direct_gap_at": "M", "band_gap_with_spin_orbit_eV": 2.8, "least_direct_gap_with_spin_orbit_eV": 2.99}, "ground_state": {"method": "r²SCAN+rVV10", "program": "dft", "energy_above_hull_meV_per_atom": 22, "band_gap_eV": 2.47, "band_gap_with_spin_orbit_eV": 2.33, "magnetic_order": "none"}, "run_times": {"this_property": ["HSE06 single point with band energies (6 atoms, 50 k-points, bands at 3 k-points): 33 s on 16 vCPUs (Intel Xeon).", "HSE06 single point (6 atoms, 36 k-points): 16 s on 16 vCPUs (Intel Xeon).", "HSE06+SOC single point (6 atoms, 36 k-points): 1.7 min on 32 vCPUs (AMD EPYC).", "Together these used 67 vCPU-minutes."]}}